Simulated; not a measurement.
{"material": "amorphous Al₄₅Ta₃₇Si₁₈ oxide", "family": "silicate, aluminate and oxynitride glasses", "design": {"Al": 45, "Mg": 0, "Sr": 0, "La": 0, "Y": 0, "Sc": 0, "Ta": 37, "Ti": 0, "nitrogen": 0}, "nominal_atomic_percent": {"Al": 15.2, "Ta": 12.5, "Si": 6.08, "O": 66.22}, "method": "One small cell of this glass, which a learned potential quenched from the melt. r²SCAN in the DFT code relaxed the atoms without spin, in a cell whose volume the potential had set, and HSE06 was run on the result. A gap lies between a cell's highest filled and lowest empty levels at Γ, so tail and defect states count. The formation energy is from the elements' crystals and O₂ and N₂ molecules, with no correction. The quench is many orders of magnitude faster than any real melt's, and the glass has no hydrogen or pores, so a deposited film may be denser or lighter. This composition may crystallise or unmix when it is really melted.", "check_against_measurements": "None of these values has been checked against measurements.", "atoms_in_the_cell": {"Al": 12, "O": 53, "Si": 5, "Ta": 10}, "shows_crystalline_order": false, "formation_energy_ev_per_atom": -3.004, "r2scan_gap_ev": 3.88, "hse06_gap_ev": 5.045, "relaxation": {"converged": true, "steps": 9, "energy_change_ev": -0.235, "largest_force_left_ev_per_angstrom": 0.025}, "structure_from_the_learned_potential": {"cubic_cell_side_angstrom": 10.424, "positions_angstrom": {"Al": [[3.999, 3.813, 4.209], [10.244, 7.888, 6.572], [2.126, 2.274, 6.4], [4.697, 8.801, 5.359], [2.962, 5.405, 10.129], [8.761, 6.664, 0.487], [5.84, 3.358, 10.232], [6.276, 2.685, 2.407], [8.175, 9.075, 8.0], [0.425, 5.476, 8.604], [10.39, 2.427, 0.919], [3.82, 1.231, 4.036]], "O": [[1.34, 9.537, 10.137], [5.504, 6.404, 6.898], [8.049, 5.505, 5.913], [0.536, 9.597, 2.37], [1.498, 1.76, 0.303], [7.548, 2.203, 3.405], [2.378, 0.623, 3.145], [4.023, 7.457, 4.451], [4.73, 6.317, 1.844], [9.23, 3.2, 10.372], [3.108, 8.596, 1.843], [2.629, 1.923, 8.031], [4.602, 10.293, 4.589], [6.339, 1.904, 0.837], [4.353, 8.745, 7.065], [7.505, 0.361, 5.319], [7.038, 4.029, 9.166], [3.386, 2.513, 5.209], [6.851, 6.196, 3.38], [4.071, 6.552, 9.381], [0.641, 8.712, 5.284], [9.596, 4.049, 7.96], [1.559, 0.763, 5.745], [10.233, 5.056, 4.282], [9.507, 8.337, 0.313], [7.101, 6.689, 0.808], [4.063, 3.887, 10.317], [1.013, 3.56, 6.204], [7.25, 9.865, 0.986], [4.667, 2.515, 3.1], [8.614, 8.668, 6.252], [6.301, 4.255, 1.539], [7.083, 7.843, 8.496], [5.104, 9.273, 9.625], [1.775, 4.487, 9.196], [9.97, 8.744, 8.222], [8.722, 2.798, 5.672], [9.177, 5.716, 9.521], [5.113, 1.881, 9.215], [0.566, 3.436, 2.187], [7.543, 0.113, 8.72], [9.68, 5.995, 1.764], [6.418, 8.256, 5.106], [9.73, 0.884, 4.19], [3.688, 0.703, 0.496], [8.403, 9.088, 3.494], [5.402, 4.534, 4.901], [1.058, 6.994, 9.367], [1.356, 7.029, 3.293], [0.089, 6.197, 6.933], [2.879, 4.963, 3.591], [9.479, 0.977, 1.335], [2.197, 5.784, 1.25]], "Si": [[8.621, 4.151, 9.265], [7.721, 9.217, 4.968], [0.367, 8.387, 9.623], [6.271, 5.882, 1.9], [8.33, 1.629, 4.657]], "Ta": [[0.717, 5.274, 2.591], [9.78, 4.383, 5.967], [6.172, 0.326, 9.991], [3.119, 2.236, 9.753], [0.86, 10.285, 4.311], [8.967, 9.716, 1.752], [3.192, 6.849, 2.887], [2.269, 10.131, 1.305], [5.173, 7.68, 8.381], [6.418, 6.041, 5.282]]}}, "structure_relaxed_by_dft": {"cubic_cell_side_angstrom": 10.424, "positions_angstrom": {"Al": [[4.045, 3.814, 4.2], [10.251, 7.881, 6.575], [2.123, 2.263, 6.373], [4.711, 8.765, 5.345], [2.983, 5.411, 10.179], [8.783, 6.647, 0.525], [5.818, 3.342, 10.217], [6.292, 2.665, 2.375], [8.161, 9.066, 8.007], [0.43, 5.446, 8.642], [10.37, 2.462, 0.969], [3.827, 1.222, 4.045]], "O": [[1.354, 9.509, 10.157], [5.47, 6.381, 6.886], [8.028, 5.521, 5.91], [0.529, 9.632, 2.348], [1.459, 1.82, 0.306], [7.572, 2.143, 3.361], [2.383, 0.616, 3.14], [4.174, 7.36, 4.426], [4.712, 6.271, 1.74], [9.202, 3.255, 0.016], [3.17, 8.632, 1.857], [2.581, 1.939, 8.022], [4.574, 10.255, 4.58], [6.323, 1.901, 0.805], [4.317, 8.72, 7.049], [7.5, 0.384, 5.328], [7.02, 4.048, 9.176], [3.397, 2.527, 5.206], [6.807, 6.213, 3.367], [4.029, 6.552, 9.339], [0.671, 8.706, 5.307], [9.59, 4.024, 7.992], [1.594, 0.749, 5.692], [10.271, 5.113, 4.352], [9.498, 8.338, 0.327], [7.12, 6.694, 0.806], [4.063, 3.885, 10.333], [0.98, 3.532, 6.202], [7.239, 9.883, 0.941], [4.691, 2.492, 3.107], [8.647, 8.703, 6.25], [6.321, 4.254, 1.543], [7.063, 7.835, 8.452], [5.1, 9.289, 9.572], [1.802, 4.439, 9.249], [9.97, 8.733, 8.241], [8.706, 2.838, 5.632], [9.188, 5.716, 9.546], [5.067, 1.89, 9.174], [0.562, 3.463, 2.242], [7.494, 0.127, 8.671], [9.723, 5.993, 1.79], [6.45, 8.277, 5.162], [9.747, 0.896, 4.211], [3.641, 0.749, 0.472], [8.397, 9.109, 3.492], [5.476, 4.468, 4.902], [1.056, 6.967, 9.406], [1.442, 7.063, 3.318], [0.097, 6.195, 6.976], [2.918, 4.966, 3.595], [9.428, 0.992, 1.334], [2.188, 5.777, 1.284]], "Si": [[8.604, 4.161, 9.29], [7.727, 9.241, 4.973], [0.371, 8.368, 9.64], [6.264, 5.882, 1.883], [8.333, 1.634, 4.65]], "Ta": [[0.746, 5.287, 2.65], [9.772, 4.401, 5.996], [6.104, 0.348, 9.911], [3.034, 2.309, 9.735], [0.851, 10.254, 4.293], [8.91, 9.744, 1.727], [3.239, 6.827, 2.885], [2.284, 10.119, 1.319], [5.152, 7.64, 8.321], [6.395, 6.022, 5.265]]}}, "run_times": ["a learned potential's quench at 7 K/ps in LAMMPS, 4 melts to a run, 4 runs (397 to 402 atoms): 3,960 to 4,560 s each on 4 vCPUs (AMD EPYC).", "a learned potential's quench of 6 small cells in LAMMPS (80 atoms): 295 s on 4 vCPUs (AMD EPYC).", "r²SCAN relaxation, 6 runs (80 atoms): 47 to 100 s each on 16 vCPUs (Intel Xeon).", "r²SCAN single point, 6 runs (80 atoms): 7 to 29 s each on 16 vCPUs (Intel Xeon).", "HSE06 single point, 6 runs (80 atoms): 16 to 50 s each on 16 vCPUs (Intel Xeon)."]}